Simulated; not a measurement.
{"formula": "FrCeCdTe3", "space_group": "Cmcm", "property": "Bader charges", "method": {"name": "r²SCAN+rVV10, with Bader's analysis of the density", "program": "our DFT code", "known_error": "In our tests on over 100 crystals, our DFT code's and VASP's mean charges of an element differed by 0.01 e in the median, and by about 0.3 e at most, in perchlorates, where our DFT code's match a calculation with all the electrons."}, "notes": ["Sites are numbered by element in the order of the structure's list, and are given only where an element's atoms differ by 0.05 e or more.", "A Bader charge is not an oxidation state: in a salt it's usually smaller, and in an alloy it also counts how the atoms share the space.", "Our own script averages the atoms' charges, and gives any maximum of the density on a bond between two like atoms of a non-metal or metalloid to those atoms.", "The values leave out spin–orbit coupling.", "The remaining notes are on the crystal's structure and ground state.", "Nearly all the compounds of Fr from which the hull is built are copies of like elements' compounds, so a missing competing phase is likelier than usual.", "r²SCAN leaves the 4f electron of trivalent Ce at the Fermi level, which can make an insulator a metal. A partly filled 4f shell has several states in r²SCAN, and a calculation can end in one that is up to 0.1 eV per atom above the lowest.", "r²SCAN+rVV10 can choose the wrong magnetic order, or give one to a crystal that really has none."], "caution": "The crystal's structure or ground state is in some doubt; see the notes after the results.", "values": {"mean_charges_e": {"Fr": 0.79, "Ce": 1.71, "Cd": 0.48, "Te": -0.99}, "charges_of_unlike_sites_e": {"Te1": -0.95, "Te2": -1.01}, "mean_basin_volumes_Å3": {"Fr": 44.6, "Ce": 22.7, "Cd": 22.9, "Te": 49.2}}, "structure": {"cell": {"a": 4.634, "b": 16.964, "c": 12.109}, "sites": [["Fr", "4c", 0, 0.2542, 0.25], ["Ce", "4a", 0, 0, 0], ["Cd", "4c", 0, 0.5401, 0.25], ["Te", "4c", 0, 0.9377, 0.25], ["Te", "8f", 0, 0.3741, 0.5519]], "relaxed_in": "r²SCAN+rVV10", "starting_structure": "a guess, made by putting other elements into another crystal's structure, with its cell estimated from like compounds, by learned potentials and a fit to DFT's volumes"}, "ground_state": {"method": "r²SCAN+rVV10", "program": "our DFT code", "energy_above_hull_meV_per_atom": 0, "magnetic_order": "antiferromagnetic"}, "notes_on_the_results": {"notes": ["The remaining notes are on the crystal's structure and ground state.", "Beside the open 4f shell of trivalent Ce, the gap in r²SCAN+rVV10 usually opens at the 4f levels, and one of this size was typically a third of HSE06's in our tests."]}, "run_times": {"this_property": ["Our DFT code, r²SCAN+rVV10 single point with Bader charges (24 atoms, 48 k-points, spin-polarised): 71 s on 16 vCPUs (AMD EPYC)."]}}